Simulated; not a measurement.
{"material": "amorphous Si₁₉As₇Se₄₈.₁Te₂₅.₉", "family": "chalcogenide glasses", "design": {"Ge": 0, "As": 7, "Sb": 0, "Si": 19, "Ga": 0, "chalcogens": {"Se": 65, "Te": 35}}, "nominal_atomic_percent": {"Si": 19, "As": 7, "Se": 48.1, "Te": 25.9}, "method": "One small cell of this glass, which a learned potential quenched from the melt. r²SCAN-D3 in the DFT code relaxed the atoms without spin, in a cell whose volume the potential had set, and HSE06 was run on the result. A gap lies between a cell's highest filled and lowest empty levels at Γ. The gap without tail states leaves about four orbitals per hundred atoms out of each band. The formation energy is from the elements' crystals, with no correction. The quench is many orders of magnitude faster than any real melt's, and the glass has no hydrogen or pores, so a deposited film may be denser or lighter. This composition may crystallise or unmix when it is really melted. In tests r²SCAN-D3 lowered the potential's resting cells by 20 to 75 meV/atom, so the potential's structures are approximate.", "check_against_measurements": "None of these values has been checked against measurements.", "atoms_in_the_cell": {"As": 4, "Se": 39, "Si": 16, "Te": 21}, "shows_crystalline_order": false, "formation_energy_ev_per_atom": -0.172, "r2scan_gap_ev": 1.002, "r2scan_gap_without_tail_states_ev": 1.469, "hse06_gap_ev": 1.484, "hse06_gap_without_tail_states_ev": 1.978, "relaxation": {"converged": true, "steps": 19, "energy_change_ev": -1.812, "largest_force_left_ev_per_angstrom": 0.043}, "structure_from_the_learned_potential": {"cubic_cell_side_angstrom": 13.939, "positions_angstrom": {"As": [[4.437, 0.347, 9.282], [13.051, 6.082, 8.179], [12.615, 2.839, 6.019], [13.382, 8.822, 10.209]], "Se": [[10.367, 12.735, 4.968], [13.915, 7.831, 6.713], [13.488, 4.115, 12.732], [5.459, 8.178, 6.275], [11.298, 8.321, 11.303], [5.383, 2.721, 0.011], [0.594, 12.276, 5.686], [10.425, 12.25, 1.26], [4.338, 6.412, 8.927], [12.447, 1.236, 0.928], [0.463, 6.655, 10.103], [8.115, 7.263, 8.728], [5.109, 10.47, 9.793], [10.385, 11.816, 10.234], [12.262, 9.498, 3.981], [10.51, 3.668, 6.945], [10.574, 9.762, 7.408], [1.9, 1.196, 13.881], [3.113, 3.828, 11.261], [7.717, 1.004, 7.46], [5.29, 6.265, 12.566], [4.243, 11.685, 6.387], [1.435, 11.11, 8.857], [6.73, 3.691, 10.229], [2.484, 0.706, 7.848], [10.756, 6.075, 1.416], [3.143, 10.29, 3.712], [5.195, 7.581, 2.118], [3.326, 13.361, 11.219], [10.468, 6.665, 5.774], [2.531, 6.33, 4.475], [0.475, 12.276, 2.017], [0.007, 7.852, 13.872], [13.076, 11.361, 12.797], [10.715, 4.181, 2.883], [9.952, 9.339, 3.414], [7.515, 8.85, 5.296], [2.61, 9.853, 12.242], [1.224, 1.733, 3.573]], "Si": [[4.057, 4.474, 13.251], [6.907, 2.535, 12.229], [11.858, 8.481, 5.995], [5.314, 12.21, 8.342], [0.559, 0.609, 1.7], [9.496, 11.571, 3.226], [6.232, 6.535, 7.65], [1.908, 12.186, 3.798], [13.796, 1.892, 13.146], [9.079, 8.126, 6.834], [4.929, 5.054, 10.654], [2.271, 12.482, 7.213], [3.024, 6.906, 2.336], [3.058, 11.231, 10.464], [0.348, 9.464, 12.329], [11.103, 10.497, 11.967]], "Te": [[6.306, 5.384, 2.779], [9.979, 1.731, 8.521], [7.529, 1.798, 3.747], [12.199, 3.403, 10.564], [2.234, 4.92, 0.974], [7.741, 12.434, 7.721], [4.539, 4.561, 4.804], [13.278, 0.888, 10.897], [9.185, 2.993, 13.243], [1.663, 8.963, 1.815], [3.366, 0.333, 3.722], [6.806, 4.331, 6.599], [6.966, 11.643, 3.286], [12.975, 4.486, 3.98], [6.75, 0.011, 1.798], [9.275, 10.484, 13.719], [10.222, 1.139, 3.848], [8.693, 5.648, 0.022], [7.021, 0.063, 11.594], [0.572, 4.025, 7.412], [9.789, 13.939, 11.689]]}}, "structure_relaxed_by_dft": {"cubic_cell_side_angstrom": 13.939, "positions_angstrom": {"As": [[4.344, 0.525, 9.577], [13.06, 6.172, 7.827], [12.136, 2.906, 5.993], [13.367, 8.678, 10.176]], "Se": [[10.318, 12.882, 4.793], [0.006, 8.018, 6.513], [13.231, 3.688, 12.433], [5.44, 8.674, 6.582], [11.231, 8.214, 11.3], [5.119, 2.384, 13.552], [0.592, 12.316, 5.895], [10.173, 12.409, 1.08], [4.338, 6.533, 9.011], [12.306, 1.315, 1.095], [0.339, 6.481, 9.9], [8.142, 7.435, 8.74], [5.246, 10.67, 9.961], [10.474, 11.642, 10.245], [12.16, 9.383, 3.704], [10.445, 3.937, 7.314], [10.643, 9.899, 7.231], [1.764, 1.14, 0.256], [2.894, 4.139, 11.254], [7.986, 1.21, 7.619], [5.402, 6.121, 12.623], [4.323, 12.005, 6.578], [1.545, 11.082, 9.033], [6.554, 3.604, 10.062], [2.424, 0.753, 8.099], [10.886, 5.798, 1.073], [3.171, 10.417, 3.764], [5.546, 7.564, 1.986], [3.361, 13.394, 11.492], [10.38, 6.802, 5.695], [3.129, 6.432, 4.542], [0.164, 12.351, 2.384], [0.4, 7.432, 13.729], [13.098, 11.019, 12.969], [10.286, 4.414, 2.932], [9.829, 9.418, 3.308], [7.416, 8.837, 5.287], [2.677, 9.772, 12.285], [1.007, 1.816, 3.86]], "Si": [[4.038, 4.383, 13.229], [6.84, 2.392, 12.034], [11.856, 8.549, 5.803], [5.386, 12.477, 8.554], [0.372, 0.651, 2.012], [9.393, 11.656, 3.098], [6.174, 6.858, 7.694], [1.851, 12.192, 3.946], [13.68, 1.622, 13.253], [9.066, 8.293, 6.813], [4.896, 5.054, 10.642], [2.272, 12.53, 7.401], [3.35, 6.926, 2.281], [3.144, 11.277, 10.64], [0.449, 9.162, 12.312], [11.085, 10.353, 12.06]], "Te": [[6.673, 5.283, 2.237], [10.256, 1.885, 8.89], [7.204, 1.538, 4.026], [13.416, 2.682, 10.047], [2.642, 4.666, 1.356], [7.75, 12.636, 7.642], [4.783, 4.488, 4.483], [13.369, 0.107, 11.215], [8.962, 2.988, 13.24], [1.716, 8.805, 1.851], [3.172, 0.421, 3.688], [6.891, 4.864, 6.348], [6.851, 11.547, 3.102], [12.64, 4.596, 4.066], [6.546, 0.011, 1.82], [9.144, 10.5, 13.665], [9.928, 1.274, 3.703], [8.66, 5.714, 13.803], [7.166, 13.865, 11.705], [0.479, 4.123, 6.889], [10.162, 13.847, 11.485]]}}, "run_times": ["a learned potential's quench at 0.5 K/ps in LAMMPS, 4 melts to a run, 4 runs (399 to 401 atoms): 5,422 to 7,036 s each on 4 vCPUs (AMD EPYC).", "a learned potential's quench of 6 small cells in LAMMPS (81 atoms): 234 s on 4 vCPUs (AMD EPYC).", "r²SCAN-D3 relaxation, 6 runs (80 to 82 atoms): 230 to 801 s each on 16 vCPUs (AMD EPYC).", "r²SCAN-D3 single point, 6 runs (80 to 82 atoms): 12 to 19 s each on 16 vCPUs (AMD EPYC).", "HSE06 single point, 6 runs (80 to 82 atoms): 39 to 48 s each on 16 vCPUs (AMD EPYC)."]}